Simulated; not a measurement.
{"property": "segregation of a dopant, solute or vacancy to a planar fault", "host": "Si", "host_structure": "hexagonal-diamond", "fault": "I3 (T2) stacking fault on (0 0 0 1)", "guest": "Sn on a site of Si, neutral", "series": ["Guests on sites of Si at the I3 (T2) stacking fault on (0 0 0 1) in hexagonal-diamond Si"], "definition": "A segregation energy is that of the cell with the guest at a site, less that with it at the reference, 14.6 Å from the fault's middle. A negative one means that the fault binds the guest. The record is for this charge alone, which needn't be the stable one.", "method": "r²SCAN in VASP 6.6.1, with plane waves and PAW, in a fixed periodic cell of 240 sites, in which the faults lie 32 Å apart and the guest 13.3 Å from its images. The learned potential PET-MAD, which knows no charge, relaxed 24 starts, with the guest or its neighbours pushed off each site. r²SCAN relaxed every atom, from each ideal site, shaken and without symmetry. It took the PAW files Si and Sn_d, and our own optimiser moved the atoms. Any Bader charges are critic2's, on VASP's grid, and any moments are within the PAW spheres. The plane waves had a cutoff of 350 eV, with Gaussian smearing of 0.01 eV, and energies are taken to zero width. The k-mesh was 2×2×1, shifted off Γ. Each final structure was run with and without spin, unless it had closed shells and a gap of over 0.4 eV, and the lower state kept. HSE06 and PBEsol repeated the main sites as single points on r²SCAN's structures, at 350 and 350 eV. The structures were scaled by 0.999 for PBEsol, which brings the pure host to that functional's own volume. HSE06 began from r²SCAN's spin, at the one k-point (¼, ¼, ¼) and with a coarser grid for the orbitals, and its energies add r²SCAN's change from those to its own mesh and grid. There is no spin–orbit coupling, and no vibration or temperature. Neighbours are listed out to 2.87 Å, or to 1.22 times the nearest one's distance if that is more. The clean fault's and the perfect crystal's values are from smaller cells, with their own meshes and cutoffs.", "known_errors": "No segregation energy has been checked against a measurement. Wider or longer cells moved ten guests' energies by 0.003 eV (3%) on average, and at most by 0.019. A search with about three times the starts, and harder shakes, changed one of 32 cases drawn at random by over 0.01 eV: an interstitial H, by 0.08. None of those guests had a lone pair. Any checks and tests that are quoted were made in another program, our DFT code, on like cells. On 33 cases in semiconductors, the two programs' segregation energies differed on average by 0.005 eV (2%) in r²SCAN and 0.004 (2%) in HSE06, and at most by 0.04 of 1.5 eV.", "segregation_energy_on_the_site_nearest_the_fault's_middle_eV": {"r2SCAN": 0.011, "HSE06": 0.01, "PBEsol": 0.009}, "sites": [{"height_ang": -1.19, "segregation_energy_eV": {"r2SCAN": 0.011, "HSE06": 0.01, "PBEsol": 0.009}, "r2SCAN": {"without_the_guest": {"stacking": "hexagonal", "neighbours_ang": "3 Si at 2.349, 1 Si at 2.372"}, "neighbours_ang": "3 Si at 2.525, 1 Si at 2.543", "move_off_the_site_ang": 0.01, "bader_charge_e": 0.1, "gap_on_a_mesh_that_misses_the_band_edges_eV": 0.93}}, {"height_ang": -1.98, "segregation_energy_eV": {"r2SCAN": 0.051, "HSE06": 0.047, "PBEsol": 0.045}, "r2SCAN": {"without_the_guest": {"stacking": "cubic", "neighbours_ang": "4 Si at 2.350"}, "neighbours_ang": "4 Si at 2.526", "move_off_the_site_ang": 0.0, "bader_charge_e": 0.1, "gap_on_a_mesh_that_misses_the_band_edges_eV": 0.93}}, {"height_ang": -4.33, "segregation_energy_eV": {"r2SCAN": 0.052}, "r2SCAN": {"without_the_guest": {"stacking": "cubic", "neighbours_ang": "4 Si at 2.350"}, "neighbours_ang": "4 Si at 2.526", "move_off_the_site_ang": 0.0, "bader_charge_e": 0.1, "gap_on_a_mesh_that_misses_the_band_edges_eV": 0.92}}, {"height_ang": -5.13, "segregation_energy_eV": {"r2SCAN": 0.016}, "r2SCAN": {"without_the_guest": {"stacking": "hexagonal", "neighbours_ang": "3 Si at 2.349, 1 Si at 2.371"}, "neighbours_ang": "3 Si at 2.524, 1 Si at 2.538", "move_off_the_site_ang": 0.0, "bader_charge_e": 0.1, "gap_on_a_mesh_that_misses_the_band_edges_eV": 0.92}}, {"height_ang": -13.83, "segregation_energy_eV": {"r2SCAN": 0.0}, "r2SCAN": {"without_the_guest": {"stacking": "hexagonal", "neighbours_ang": "3 Si at 2.351, 1 Si at 2.369"}, "neighbours_ang": "3 Si at 2.529, 1 Si at 2.537", "move_off_the_site_ang": 0.01, "bader_charge_e": 0.1, "gap_on_a_mesh_that_misses_the_band_edges_eV": 0.9}}, {"height_ang": 14.63, "role": "the reference", "stands_at_eV": 0.0, "r2SCAN": {"without_the_guest": {"stacking": "hexagonal", "neighbours_ang": "3 Si at 2.351, 1 Si at 2.369"}, "neighbours_ang": "3 Si at 2.530, 1 Si at 2.537", "move_off_the_site_ang": 0.01, "bader_charge_e": 0.1, "gap_on_a_mesh_that_misses_the_band_edges_eV": 0.9}}], "change_in_the_fault's_energy_for_each_percent_of_those_sites_mJ_per_m2": {"about": "It's an estimate for dilute guests spread at random, with no segregation. One part sums the energies on the 8 atomic planes of Si nearest the fault, and is uncertain by about 0.5, from the reference alone. The other is from the fault's own stress, as each per cent changes the lattice by +0.184%, taken as alike along all axes.", "r2SCAN": 1.1, "its_parts": {"from_the_sites": 3.3}}, "relaxation_volume_at_the_reference_from_the_cell's_pressure_r2SCAN_ang3": 11.1, "clean_fault_r2SCAN": {"energy_mJ_per_m2": -84.4, "expansion_along_the_normal_ang": -0.052, "volume_for_each_site_ang3": 20.08}, "perfect_crystal_r2SCAN": {"space_group": "P6_3/mmc (194)", "unstrained_cell_to_which_the_indices_refer": {"a_ang": 3.829, "b_ang": 3.829, "c_ang": 6.337, "alpha": 90.0, "beta": 90.0, "gamma": 120.0}, "bulk_modulus_at_fixed_shape_and_sites_GPa": 97, "unstrained_gap_on_its_own_denser_mesh_eV": 0.62}, "structures_r2SCAN": {"about": "The atoms are those nearest the guest, in Å from it, with z along the fault's normal.", "cell_ang": [[11.487, -6.632, 0.0], [0.0, 13.264, 0.0], [0.0, 0.0, 31.632]], "at_a_height_of_-1.19_ang": ["Sn 0.000 0.000 0.000", "Si -2.055 -1.186 -0.862", "Si 0.000 2.373 -0.862", "Si 2.055 -1.186 -0.862", "Si 0.000 0.000 2.543", "Si 3.873 -0.005 -0.012", "Si -1.941 -3.352 -0.012", "Si 1.941 -3.351 -0.013", "Si -3.873 -0.005 -0.013", "Si 1.932 3.357 -0.012", "Si -1.932 3.357 -0.013", "Si -1.938 -1.119 -3.193", "Si 0.000 2.239 -3.192", "Si 1.938 -1.119 -3.192", "Si -1.935 -1.118 3.197", "Si 0.001 2.236 3.197", "Si 1.936 -1.117 3.197"], "at_the_reference": ["Sn 0.000 0.000 0.000", "Si -2.057 -1.188 -0.869", "Si 2.057 -1.189 -0.868", "Si -0.001 2.376 -0.869", "Si -0.001 0.000 2.537", "Si 1.932 3.356 -0.011", "Si 3.873 -0.006 -0.011", "Si -1.941 -3.352 -0.011", "Si 1.939 -3.352 -0.011", "Si -1.934 3.356 -0.011", "Si -3.874 -0.006 -0.012", "Si 1.935 -1.119 3.200", "Si -0.001 2.236 3.200", "Si -1.937 -1.118 3.200", "Si -1.936 -1.118 -3.216", "Si 1.936 -1.119 -3.216", "Si -0.001 2.235 -3.216", "Si 0.000 -0.001 -3.963"]}, "run_times": ["r²SCAN relaxation of the perfect crystal, in VASP (4 atoms): 144 s on 16 vCPUs (AMD EPYC).", "r²SCAN relaxation of a fault, with single points of it and of the perfect crystal, in VASP (20 atoms): 182 s on 32 vCPUs (AMD EPYC).", "a search of a guest's sites and forms on the learned potential PET-MAD (240 atoms): 93 s on 16 vCPUs (AMD EPYC).", "r²SCAN runs of the wide cell without a guest, in VASP, 2 runs (240 atoms): 557 to 2,358 s each on 32 vCPUs (AMD EPYC).", "r²SCAN relaxation and single point of a guest at one site, in VASP, 6 runs (240 atoms): 1,521 to 2,268 s each on 32 vCPUs (AMD EPYC, Intel Xeon).", "HSE06 single points on r²SCAN's structures, in VASP, 3 runs (240 atoms): 2,100 to 2,190 s each on 32 vCPUs (AMD EPYC).", "PBEsol search for the perfect crystal's volume, in VASP (4 atoms): 27 s on 16 vCPUs (AMD EPYC).", "PBEsol single points on r²SCAN's structures, in VASP, 3 runs (240 atoms): 307 to 387 s each on 32 vCPUs (AMD EPYC)."]}